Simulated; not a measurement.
{"formula": "Ba6Au2Al", "space_group": "Immm", "property": "orbital make-up of the electronic states", "method": {"name": "r²SCAN, with Löwdin's projections of the states", "program": "our DFT code", "known_error": "In our tests on 61 crystals, our DFT code and VASP agreed within 0.05 eV on a centre and 1 point on a share nine times in ten, but another choice of orbitals often changes a share by 10 to 60% of itself, and typically moves a centre by 0.1 eV, or by 0.3 for an early metal's d and 0.7 for a metal's p."}, "notes": ["Our DFT code projects the states on free atoms' orbitals, made orthogonal by Löwdin's method, and our own script averages over energy, so counts and shares are approximate.", "A shell's centre is the mean energy of the middle 80% of its filled states, over all its element's atoms, and its marks are the means around their 10% and 90% points. Its count includes its share of the bonds, so a formally empty shell has one too.", "Energies are from the Fermi level, and states are counted down to −12 eV, or −17 for Ba 5p and Al 3p. A shell may have gaps between its marks, so its centre is a mean and needn't be a level. Weight in a distant band can pull a mark far out, and the centre too.", "Densities of states are of both spins, and are converged to about 5%, except beside narrow peaks and in dips. Those at the Fermi level are averaged over about 0.1 eV, so beside a steep edge they take in its tail.", "The rest of the states lies in shells that aren't named, such as most elements' outer s, or in no orbital, as between the atoms. Most metals' empty p shells aren't projected on, so their neighbours' counts and shares take in part of that weight.", "The empty d shell of Ba is projected on for the shares, and not for the counts.", "The d shell of Ba is wide enough to take in part of the neighbours' states, so its weight at the Fermi level can be too high.", "These states are calculated without spin–orbit coupling, which would split Au 5d and Ba 5p.", "The remaining notes are on the crystal's structure and ground state.", "r²SCAN can give a metal moments that are too large, or that the real one lacks, and can choose the wrong order."], "structure": {"cell": {"a": 10.843, "b": 11.66, "c": 11.97}, "sites": [["Ba", "8l", 0, 0.3196, 0.2427], ["Ba", "8m", 0.1864, 0, 0.1591], ["Ba", "8n", 0.2804, 0.3293, 0], ["Au", "4g", 0, 0.1794, 0], ["Au", "4i", 0, 0, 0.3771], ["Al", "2b", 0, 0.5, 0.5], ["Al", "2d", 0.5, 0, 0.5]], "relaxed_in": "r²SCAN", "starting_structure": "a guess, made by putting other elements into a known structure and scaling its cell"}, "values": {"filled_shells": {"Ba 5p": {"electrons_per_atom": 6.0, "centre_eV": -14.45, "lower_mark_eV": -14.8, "upper_mark_eV": -14.2}, "Au 5d": {"electrons_per_atom": 9.8, "centre_eV": -4.65, "lower_mark_eV": -5.1, "upper_mark_eV": -4.3}, "Al 3p": {"electrons_per_atom": 3.3, "centre_eV": -0.77, "lower_mark_eV": -2.6, "upper_mark_eV": -0.2}}, "states_at_the_fermi_level_per_eV_per_atom": 0.77, "mean_states_per_eV_per_atom_in_ranges_from_the_fermi_level": {"−1.5 to 0 eV": 0.77, "−0.3 to 0 eV": 0.72, "0 to 0.3 eV": 0.95, "0 to 1.5 eV": 1.17}, "shares_at_the_fermi_level_percent": {"Ba 5d": 67, "Al 3p": 12, "Au 5d": 1, "the rest": 20}, "states_at_the_fermi_level_per_eV_per_atom_of_its_element": {"Ba 5d": 0.77, "Au 5d": 0.032, "Al 3p": 0.85}}, "ground_state": {"method": "r²SCAN", "program": "our DFT code", "energy_above_hull_meV_per_atom": 39, "magnetic_order": "ferromagnetic"}, "notes_on_the_results": {"notes": ["Within 1.5 eV of the Fermi level the density of states, per eV and atom and averaged over about 0.1 eV, is highest (1.80) at the upper end of that range. Within 1.5 eV of the Fermi level it is lowest (0.54) at the lower end of that range."]}, "run_times": {"this_property": ["Our DFT code, r²SCAN single point with density of states, 4 runs (18 atoms, 5×5×5 k-mesh, 9×9×9 k-mesh for the density of states, spin-polarised): 8.1 to 23 min each on 16 vCPUs (Intel Xeon), summing to 59 min.", "Of these, the runs added for the analysis of the shells (methods run: r²SCAN) used 8.2 vCPU-hours.", "Of these, the runs added for the analysis of the Fermi level (methods run: r²SCAN) used 7.6 vCPU-hours.", "A calculation may also rest on runs that weren't added for it."]}}